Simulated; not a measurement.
{"material": "Fd-3m MgCu₂(111) on Cmc2₁ Ge₂ON₂(110)", "family": "metals on semiconductors and insulators", "design": {"substrate": "Ge2ON2", "film": "MgCu2", "fit": 1}, "method": "One abrupt interface between two stoichiometric slabs in vacuum, at 0 K, with the film strained to the substrate. Indices are on the axes of each space group's standard setting. Each crystal was relaxed beforehand in r²SCAN+rVV10 in VASP. The learned potential PET-MAD ranked its faces and endings, and with D3 chose the arrangement, and but for magnetic metals and some other magnets set the film's thinning and inner displacements and each slab's far face, which DFT holds as they are. r²SCAN+rVV10 in our DFT code (PAW, 480 eV, dipole correction) relaxed up to 6 Å on each side of the interface, and the same atoms of each slab alone, for up to three pairs of endings. The values are those of the pair with the highest work of separation less the cost of its two cuts, which is the potential's less what the bare slabs gain in DFT. Band edges are those of the unstrained bulk crystals in HSE06, plus any spin–orbit shift from r²SCAN in VASP, lined up by the atoms' potentials in each slab's middle, and followed to the interface along any field there.", "check_against_measurements": {"summary": "The barriers were compared with published measurements on 249 pairs, whatever face was measured and with a pair's two barriers related by its measured gap, and were 0.45 eV off for electrons and 0.53 for holes (root mean square), with the largest misses on wide gaps. Their differences between two substrates under one metal beat predicting none, though for electrons only narrowly without the gaps of over 5 eV, but those between two metals on one substrate didn't: they were 0.44 eV off against 0.38, though 70% of those measured at 0.2 eV or more had the right sign. The works were compared with those of 62 pairs, mostly from liquid drops on ceramics or glass and then raised by 28% (the median by which the solid metals' calculated surface energies exceed their liquids' measured surface tensions), and were 0.76 J/m² too high on average, most of all on nitrides, SiC and diamond, and their differences were worse than predicting none (1.04 against 0.54 J/m²). The dipole is unchecked. Where two metals' barriers were calculated to differ by 0.65 eV or more, the measured difference was typically a third of that, so a ranking of metals is the calculation's, and may not hold in real contacts. The 25 electron barriers that were calculated at 0.6 eV or less, with 1.5 eV or more for holes, were 0.5 eV too low on average. About a fifth of the library was added after this comparison: most of its magnets, ordered alloys and semimetals, every crystal of over 24 atoms, and those with Pr, Nd or a noble gas. Eleven electron barriers with those metals, seven of them Cr's, were then 0.77 eV off, or 0.43 without Cr on BN, which was 2.2 eV too low. Three more were stopped unfinished.", "properties": {"electron barrier": {"bar": "missed, with an error in a change of substrate of 0.63 eV, against a bar of 0.40 and 1.31 for predicting no change", "least_change_taken_as_resolved": "0.65 eV"}, "hole barrier": {"bar": "missed, with an error in a change of substrate of 0.80 eV, against a bar of 0.40 and 1.71 for predicting no change", "least_change_taken_as_resolved": "0.8 eV"}}, "failed": {"a barrier's change between two metals on one substrate": "an error of 0.44 eV, against a bar of 0.40 and 0.38 for predicting no change", "work of separation": "an error in a change of 1.04 J/m², against a bar of 0.45 and 0.54 for predicting no change"}}, "known_limit": "Against measurements of liquid metals on crystals with a gap, this method's works of separation did worse than predicting no change. They are those of ideal, clean faces, and can be many times the measured ones, above all on diamond, SiC and nitrides.", "warnings": ["Nothing tests how far the two crystals would react in time, or whether this interface could be grown. Other faces, endings or oxygen contents can give very different values."], "caution": "Some of these results are doubtful; see the notes after them.", "substrate": {"formula": "Ge2ON2", "space_group": "Cmc2_1", "lattice_lengths_A": [9.301, 5.747, 5.109], "face": "(110)", "cells_in_the_ending": 1, "outer_planes_before_relaxing": "GeN, O at 0.4 Å, GeN at 1.4 Å, GeN at 1.9 Å", "on_the_relaxed_bare_face": "each element's outermost atom lies at a depth of 0.0 Å for N, 0.4 Å for Ge and 0.4 Å for O", "hse06_gap_eV": 4.46, "r2scan_rvv10_gap_without_spin_orbit_coupling_eV": 3.38, "spin_orbit_coupling_included": true, "bare_ionisation_energy_eV": 7.93, "bare_electron_affinity_eV": 3.47}, "film": {"formula": "MgCu2", "space_group": "Fd-3m", "lattice_lengths_A": [6.94, 6.94, 6.94], "face": "(111)", "cells_in_the_ending": 1, "outer_planes_before_relaxing": "Mg, Cu₃ at 1.5 Å", "on_the_relaxed_bare_face": "each element's outermost atom lies at a depth of 0.0 Å for Mg and 1.2 Å for Cu", "note": "The lattice lengths are the unstrained crystal's, and the bare levels the strained film's.", "bare_work_function_eV": 3.29}, "fit": "4 cells of MgCu₂(111) on 3 of Ge₂ON₂(110), with [10-1] along [001], in 83.8 Å² and 192 atoms; the film is strained by +4.1% and −3.5% in the plane and +0.1% along its normal", "values": {"electron_barrier_eV": 0.61, "hole_barrier_eV": 3.85, "work_of_separation_J_per_m2": 2.64, "shortest_distance_across_A": 2.0, "interface_dipole_eV": -0.79}, "standard_errors": {"work_of_separation_J_per_m2": 0.07, "electron_barrier_eV": 0.18, "hole_barrier_eV": 0.18, "interface_dipole_eV": 0.18}, "definitions": {"electron_barrier_eV": "The substrate's conduction edge less the Fermi level.", "hole_barrier_eV": "The Fermi level less the substrate's valence edge.", "work_of_separation_J_per_m2": "The energy to part the interface into two relaxed slabs, with the film still strained.", "shortest_distance_across_A": "The shortest distance between an atom of the substrate and one of the film.", "interface_dipole_eV": "How far joining raises the film's levels against the substrate's, from where a common vacuum level puts them.", "standard_errors": "Rough allowances for tied endings, a field in a slab, charge in r²SCAN's bands or a semimetal's gap on the k-mesh. They aren't statistical, and leave out the method's own error."}, "search": ["the learned potential PET-MAD, with D3's dispersion, relaxed 48 placings of 3 pairs of endings, and has a work of separation of 2.95 J/m² for this one", "Ge₂ON₂ ends, before relaxing and in one cell of its face, in GeN, O at 0.4 Å, GeN at 1.4 Å, GeN at 1.9 Å", "MgCu₂ ends, before relaxing and in one cell of its face, in Mg, Cu₃ at 1.5 Å"], "other_endings": ["in the same DFT with MgCu₂ ending in Mg, Cu at 0.5 Å, Mg at 1.0 Å, Cu₃ at 2.5 Å, which ranks 0.05 J/m² behind: electron barrier 0.97 eV, hole barrier 3.49 eV, dipole −0.42 eV and work of separation 2.50 J/m², with a bare work function of 4.02 eV for MgCu₂ and Mg–N nearest across (its joined cell's furthest atom, of Mg, moved 2.86 Å; less sure, for a rearranged joined cell and the start of a reaction or of mixing)", "in the same DFT with MgCu₂ ending in Cu₃, Mg at 1.5 Å, Cu at 2.0 Å, Mg at 2.5 Å, which ranks 0.70 J/m² behind: electron barrier 1.88 eV, hole barrier 2.58 eV, dipole −0.82 eV and work of separation 1.86 J/m², with a bare work function of 4.53 eV for MgCu₂ and Cu–N nearest across (its joined cell's furthest atom, of Cu, moved 0.57 Å)", "another pair of endings ties with the first, in this ranking or in the potential's alone, so its values could have come first"], "bonding": "shortest distance across 2.00 Å (Mg–O, the film's atom first); contacts within 1.17 times their covalent radii and 0.7 Å of both atoms' shortest: Mg–O 3.6 per nm² at 2.00–2.10 Å, Mg–N 7.2 per nm² at 2.08–2.33 Å, Cu–N 2.4 per nm² at 2.29–2.35 Å, Cu–Ge 8.4 per nm² at 2.33–2.84 Å, Mg–Ge 1.2 per nm² at 2.78 Å", "structure": {"cell_A": [[5.109, 0.0, 0.0], [0.0, 16.4, 0.0], [0.0, 0.0, 43.2]], "symbols": "N Ge O N Ge Ge N O Ge N N Ge O N Ge Ge N O Ge N N Ge O N Ge Ge N O Ge N N Ge O N Ge Ge N O Ge N N Ge O N Ge Ge N O Ge N N Ge O N Ge Ge N O Ge N N Ge O N Ge Ge N O Ge N N Ge O N Ge Ge N O Ge N N Ge O N Ge Ge N O Ge N N Ge O N Ge Ge N O Ge N N Ge O N Ge Ge N O Ge N N Ge O N Ge Ge N O Ge N Cu Mg Cu Cu Cu Mg Cu Mg Cu Cu Cu Mg Cu Mg Cu Cu Cu Mg Cu Mg Cu Cu Cu Mg Cu Mg Cu Cu Cu Mg Cu Mg Cu Cu Cu Mg Cu Mg Cu Cu Cu Mg Cu Mg Cu Cu Cu Mg Cu Mg Cu Cu Cu Mg Cu Mg Cu Cu Cu Mg Cu Mg Cu Cu Cu Mg Cu Mg Cu Cu Cu Mg", "substrate_atoms": 120, "positions_from_the_learned_potential_A": [[0.73, 2.43, 6.57], [2.36, 2.77, 7.0], [3.08, 4.34, 7.01], [3.35, 1.56, 7.85], [0.05, 1.74, 8.08], [2.57, 5.45, 8.32], [0.78, 0.11, 8.58], [0.38, 2.78, 9.49], [0.02, 4.46, 9.83], [3.33, 4.81, 9.85], [0.78, 4.81, 11.46], [2.57, 5.13, 11.49], [3.02, 1.32, 11.89], [3.33, 4.02, 12.73], [0.02, 4.19, 13.01], [2.57, 2.42, 13.19], [0.78, 2.59, 13.47], [0.46, 5.3, 14.31], [0.02, 1.48, 14.71], [3.33, 1.81, 14.74], [0.78, 1.79, 16.35], [2.57, 2.11, 16.38], [3.02, 3.77, 16.78], [3.33, 1.0, 17.62], [0.02, 1.17, 17.9], [2.57, 4.87, 18.08], [0.78, 5.04, 18.36], [0.46, 2.27, 19.2], [0.02, 3.93, 19.6], [3.33, 4.25, 19.66], [0.79, 4.26, 21.23], [2.57, 4.67, 21.26], [3.0, 0.9, 21.76], [3.31, 3.7, 22.76], [0.07, 3.72, 22.81], [2.62, 1.97, 23.13], [0.81, 2.15, 23.35], [0.68, 4.91, 24.0], [0.17, 1.26, 24.89], [3.37, 1.36, 24.7], [0.73, 7.9, 6.57], [2.36, 8.23, 7.0], [3.08, 9.81, 7.01], [3.35, 7.02, 7.85], [0.05, 7.2, 8.08], [2.57, 10.91, 8.32], [0.78, 5.57, 8.58], [0.38, 8.25, 9.49], [0.02, 9.93, 9.83], [3.33, 10.27, 9.85], [0.78, 10.28, 11.46], [2.57, 10.6, 11.49], [3.02, 6.79, 11.89], [3.33, 9.49, 12.73], [0.02, 9.66, 13.01], [2.57, 7.89, 13.19], [0.78, 8.06, 13.47], [0.46, 10.76, 14.31], [0.02, 6.95, 14.71], [3.33, 7.27, 14.74], [0.78, 7.26, 16.35], [2.57, 7.58, 16.38], [3.02, 9.23, 16.78], [3.33, 6.47, 17.62], [0.02, 6.64, 17.9], [2.57, 10.34, 18.08], [0.78, 10.5, 18.36], [0.46, 7.74, 19.2], [0.02, 9.4, 19.6], [3.32, 9.67, 19.64], [0.75, 9.75, 21.23], [2.54, 10.11, 21.21], [2.86, 6.39, 21.52], [3.23, 9.12, 22.7], [5.1, 9.16, 22.76], [2.53, 7.34, 22.96], [0.74, 7.6, 23.28], [0.54, 10.34, 23.98], [0.01, 6.56, 24.67], [3.29, 6.55, 24.39], [0.73, 13.36, 6.57], [2.36, 13.7, 7.0], [3.08, 15.27, 7.01], [3.35, 12.49, 7.85], [0.05, 12.67, 8.08], [2.57, 16.38, 8.32], [0.78, 11.04, 8.58], [0.38, 13.71, 9.49], [0.02, 15.4, 9.83], [3.33, 15.74, 9.85], [0.78, 15.74, 11.46], [2.57, 16.07, 11.49], [3.02, 12.25, 11.89], [3.33, 14.96, 12.73], [0.02, 15.13, 13.01], [2.57, 13.36, 13.19], [0.78, 13.52, 13.47], [0.46, 16.23, 14.31], [0.02, 12.42, 14.71], [3.33, 12.74, 14.74], [0.78, 12.72, 16.35], [2.57, 13.04, 16.38], [3.02, 14.7, 16.78], [3.33, 11.94, 17.62], [0.02, 12.11, 17.9], [2.57, 15.8, 18.08], [0.78, 15.97, 18.36], [0.46, 13.21, 19.2], [0.02, 14.86, 19.6], [3.34, 15.23, 19.67], [0.78, 15.29, 21.22], [2.57, 15.67, 21.26], [2.82, 11.86, 21.32], [3.26, 14.57, 22.64], [0.04, 14.67, 22.75], [2.51, 12.83, 22.75], [0.74, 13.06, 23.2], [0.18, 15.79, 24.13], [5.01, 12.02, 24.58], [3.21, 11.97, 24.17], [4.68, 14.18, 36.63], [2.12, 15.53, 36.16], [3.4, 13.52, 34.71], [0.84, 13.52, 34.7], [4.67, 15.58, 34.72], [2.12, 15.57, 33.19], [4.68, 0.56, 32.73], [4.68, 14.25, 32.22], [3.39, 16.33, 30.74], [0.83, 16.33, 30.76], [2.13, 14.29, 30.74], [4.71, 14.29, 29.28], [2.06, 15.77, 28.76], [4.65, 0.64, 28.12], [0.84, 15.0, 26.79], [3.37, 14.89, 27.0], [2.11, 0.65, 26.59], [2.28, 12.95, 25.71], [2.13, 10.08, 36.63], [4.68, 11.43, 36.16], [0.85, 9.42, 34.71], [3.39, 9.42, 34.7], [2.12, 11.48, 34.72], [4.68, 11.47, 33.19], [2.12, 12.86, 32.73], [2.12, 10.15, 32.22], [0.86, 12.21, 30.8], [3.42, 12.21, 30.8], [4.69, 10.14, 30.76], [2.11, 10.11, 29.33], [4.72, 11.57, 28.84], [2.15, 12.92, 28.48], [3.38, 10.87, 27.03], [0.91, 10.92, 26.88], [4.77, 12.95, 26.82], [2.45, 10.08, 24.57], [4.68, 5.98, 36.63], [2.12, 7.33, 36.16], [3.4, 5.32, 34.71], [0.84, 5.32, 34.7], [4.67, 7.38, 34.72], [2.12, 7.37, 33.19], [4.68, 8.76, 32.73], [4.68, 6.05, 32.22], [3.42, 8.08, 30.73], [0.86, 8.08, 30.71], [2.13, 6.03, 30.75], [4.7, 6.05, 29.23], [2.18, 7.35, 28.73], [4.68, 8.81, 28.17], [0.83, 6.81, 26.84], [3.34, 6.85, 26.57], [2.12, 8.88, 26.94], [2.51, 4.69, 24.81], [2.13, 1.88, 36.63], [4.68, 3.23, 36.16], [0.85, 1.22, 34.71], [3.39, 1.22, 34.7], [2.12, 3.28, 34.72], [4.68, 3.27, 33.19], [2.12, 4.66, 32.73], [2.12, 1.95, 32.22], [0.84, 4.0, 30.69], [3.39, 4.0, 30.7], [4.67, 1.96, 30.7], [2.12, 1.99, 29.19], [4.62, 3.31, 28.68], [2.17, 4.72, 28.07], [3.42, 2.72, 26.52], [0.88, 2.71, 26.78], [4.68, 4.78, 26.79], [3.27, 15.67, 24.59]], "relaxed_positions_A": [[0.73, 2.43, 6.57], [2.36, 2.77, 7.0], [3.08, 4.34, 7.01], [3.35, 1.56, 7.85], [0.05, 1.74, 8.08], [2.57, 5.45, 8.32], [0.78, 0.11, 8.58], [0.38, 2.78, 9.49], [0.02, 4.46, 9.83], [3.33, 4.81, 9.85], [0.78, 4.81, 11.46], [2.57, 5.13, 11.49], [3.02, 1.32, 11.89], [3.33, 4.02, 12.73], [0.02, 4.19, 13.01], [2.57, 2.42, 13.19], [0.78, 2.59, 13.47], [0.46, 5.3, 14.31], [0.02, 1.48, 14.71], [3.33, 1.81, 14.74], [0.78, 1.79, 16.35], [2.57, 2.11, 16.38], [3.02, 3.77, 16.78], [3.33, 1.0, 17.62], [0.02, 1.17, 17.9], [2.57, 4.87, 18.08], [0.78, 5.04, 18.36], [0.46, 2.27, 19.2], [0.02, 3.93, 19.6], [3.34, 4.26, 19.65], [0.8, 4.26, 21.21], [2.58, 4.66, 21.27], [2.99, 0.91, 21.71], [3.34, 3.68, 22.7], [0.09, 3.71, 22.8], [2.65, 1.97, 23.11], [0.84, 2.15, 23.32], [0.72, 4.91, 23.96], [0.19, 1.28, 24.88], [3.41, 1.37, 24.66], [0.73, 7.9, 6.57], [2.36, 8.23, 7.0], [3.08, 9.81, 7.01], [3.35, 7.02, 7.85], [0.05, 7.2, 8.08], [2.57, 10.91, 8.32], [0.78, 5.57, 8.58], [0.38, 8.25, 9.49], [0.02, 9.93, 9.83], [3.33, 10.27, 9.85], [0.78, 10.28, 11.46], [2.57, 10.6, 11.49], [3.02, 6.79, 11.89], [3.33, 9.49, 12.73], [0.02, 9.66, 13.01], [2.57, 7.89, 13.19], [0.78, 8.06, 13.47], [0.46, 10.76, 14.31], [0.02, 6.95, 14.71], [3.33, 7.27, 14.74], [0.78, 7.26, 16.35], [2.57, 7.58, 16.38], [3.02, 9.23, 16.78], [3.33, 6.47, 17.62], [0.02, 6.64, 17.9], [2.57, 10.34, 18.08], [0.78, 10.5, 18.36], [0.46, 7.74, 19.2], [0.02, 9.4, 19.6], [3.32, 9.67, 19.63], [0.76, 9.73, 21.21], [2.54, 10.1, 21.22], [2.86, 6.39, 21.49], [3.25, 9.1, 22.68], [5.11, 9.14, 22.76], [2.54, 7.32, 22.97], [0.75, 7.59, 23.27], [0.56, 10.35, 23.94], [0.02, 6.54, 24.69], [3.31, 6.54, 24.39], [0.73, 13.36, 6.57], [2.36, 13.7, 7.0], [3.08, 15.27, 7.01], [3.35, 12.49, 7.85], [0.05, 12.67, 8.08], [2.57, 16.38, 8.32], [0.78, 11.04, 8.58], [0.38, 13.71, 9.49], [0.02, 15.4, 9.83], [3.33, 15.74, 9.85], [0.78, 15.74, 11.46], [2.57, 16.07, 11.49], [3.02, 12.25, 11.89], [3.33, 14.96, 12.73], [0.02, 15.13, 13.01], [2.57, 13.36, 13.19], [0.78, 13.52, 13.47], [0.46, 16.23, 14.31], [0.02, 12.42, 14.71], [3.33, 12.74, 14.74], [0.78, 12.72, 16.35], [2.57, 13.04, 16.38], [3.02, 14.7, 16.78], [3.33, 11.94, 17.62], [0.02, 12.11, 17.9], [2.57, 15.8, 18.08], [0.78, 15.97, 18.36], [0.46, 13.21, 19.2], [0.02, 14.86, 19.6], [3.34, 15.23, 19.66], [0.78, 15.27, 21.21], [2.57, 15.66, 21.26], [2.82, 11.85, 21.31], [3.27, 14.56, 22.62], [0.05, 14.66, 22.76], [2.51, 12.82, 22.76], [0.74, 13.06, 23.2], [0.21, 15.81, 24.1], [5.01, 12.0, 24.61], [3.21, 11.95, 24.17], [4.66, 14.18, 36.73], [2.1, 15.53, 36.26], [3.38, 13.52, 34.81], [0.82, 13.52, 34.81], [4.65, 15.58, 34.82], [2.1, 15.57, 33.3], [4.66, 0.56, 32.84], [4.66, 14.25, 32.33], [3.37, 16.32, 30.84], [0.81, 16.33, 30.85], [2.11, 14.27, 30.84], [4.69, 14.28, 29.37], [2.06, 15.74, 28.85], [4.62, 0.63, 28.2], [0.82, 14.97, 26.88], [3.36, 14.89, 27.05], [2.05, 0.64, 26.73], [2.26, 12.94, 25.73], [2.1, 10.08, 36.73], [4.65, 11.43, 36.26], [0.83, 9.42, 34.81], [3.37, 9.42, 34.81], [2.09, 11.48, 34.82], [4.66, 11.47, 33.3], [2.1, 12.86, 32.84], [2.1, 10.15, 32.33], [0.83, 12.2, 30.89], [3.4, 12.19, 30.89], [4.66, 10.12, 30.85], [2.09, 10.1, 29.41], [4.7, 11.54, 28.9], [2.13, 12.9, 28.53], [3.34, 10.85, 27.08], [0.86, 10.9, 26.9], [4.73, 12.93, 26.87], [2.44, 10.06, 24.61], [4.66, 5.98, 36.73], [2.1, 7.33, 36.26], [3.38, 5.32, 34.81], [0.82, 5.32, 34.81], [4.65, 7.38, 34.82], [2.1, 7.37, 33.3], [4.66, 8.76, 32.84], [4.66, 6.05, 32.33], [3.39, 8.07, 30.82], [0.84, 8.07, 30.83], [2.11, 6.02, 30.82], [4.66, 6.05, 29.31], [2.12, 7.36, 28.8], [4.64, 8.8, 28.22], [0.76, 6.79, 26.88], [3.28, 6.82, 26.66], [2.07, 8.87, 26.96], [2.47, 4.7, 24.91], [2.1, 1.88, 36.73], [4.65, 3.23, 36.26], [0.83, 1.22, 34.81], [3.37, 1.22, 34.81], [2.09, 3.28, 34.82], [4.66, 3.27, 33.3], [2.1, 4.66, 32.84], [2.1, 1.95, 32.33], [0.81, 4.0, 30.8], [3.36, 4.0, 30.78], [4.64, 1.96, 30.8], [2.08, 1.98, 29.28], [4.61, 3.29, 28.75], [2.11, 4.71, 28.12], [3.34, 2.7, 26.59], [0.82, 2.69, 26.81], [4.63, 4.75, 26.84], [3.3, 15.68, 24.66]], "largest_force_eV_per_A": 0.055}, "notes_on_the_results": {"warnings": ["The joined cell has rearranged, moving an atom of Mg in MgCu₂ by 2.7 Å, and another search could end elsewhere."]}, "run_times": ["structure search with the learned potential PET-MAD and D3 (192 atoms): 1,052 s on 16 vCPUs (AMD EPYC).", "r²SCAN+rVV10 potentials and edges of a bulk crystal in our DFT code (10 atoms): 5 s on 16 vCPUs (AMD EPYC).", "HSE06 band edges of a bulk crystal in our DFT code (10 atoms): 33 s on 16 vCPUs (AMD EPYC).", "r²SCAN+rVV10 relaxation of a slab in our DFT code, 7 runs (72 to 192 atoms): 54 to 1,335 s each on 16 vCPUs (AMD EPYC).", "r²SCAN+rVV10 single point of a slab in our DFT code, 7 runs (72 to 192 atoms): 65 to 595 s each on 16 vCPUs (AMD EPYC, Intel Xeon)."]}